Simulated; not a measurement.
{"property": "how strain changes a point defect's energies", "host": "wurtzite AlN", "formula": "AlN", "defect": "Li on a site of Al paired with a vacancy of N", "symbol": "Li_Al–v_N", "method": "Plane-wave PAW DFT, in a supercell of 300 sites with one k-point at Γ, Gaussian smearing of 0.01 eV and no symmetry, at 0 K and without vibrations, dispersion or spin–orbit coupling. Each charge starts from its own lowest site, structure and spin, which a search of many sites, rebonded shapes and random moves had found in r²SCAN and HSE06, without strain and with an older build. HSE06 relaxed the atoms to 0.005 eV/Å without strain, and to 0.01 at each strain of the series. DD-r²SCAN and r²SCAN each moved the atoms again, without strain. Each method has its own lattice and elastic constants, and its cutoff's middle is 510 eV in HSE06, 570 eV in DD-r²SCAN and 570 eV in r²SCAN. DD-r²SCAN is a dielectric-dependent global hybrid on r²SCAN, whose 23.6% of exact exchange is the inverse of r²SCAN's optical permittivity. G₀W₀ gives only the slope of the host's gap, on r²SCAN's orbitals and lattice and among 6×6×2 k-points, and warned that its gap or screening isn't converged. Each relaxed cell was searched for lower electronic states, with an open shell's net spin held. A strained one starts from the unstrained structure and magnetic order, so another form may come lower under strain. Dipoles come from the stress less the perfect supercell's, averaged over the defect's own symmetry. Charged formation energies have Kumagai and Oba's correction, with r²SCAN's static permittivity and its slope in the strain. Their dipoles take the band edge's own slope, in place of the program's estimated offset.", "known_error": "Against measurements, and as a share of their mean size, HSE06 missed the volumes of 12 dopants in Si, Ge, GaAs and diamond by 20% on average, the pressure shifts of 16 levels in Si, Ge, GaAs and InP by 19%, and the traceless dipoles of 6 defects in Si and diamond by 26%, with every clear sign right. Most of those levels' shifts are largely the band's own. No other host was checked, and so no oxide or nitride.", "definitions": "Strain and stress are positive in tension. The conventional cell's a lies along x and its b in the plane of x and y, and tensors are listed as xx, yy, zz, yz, xz and xy. The elastic dipole is minus the formation energy's slope in the strain, with the atoms' chemical potentials fixed. The relaxation volume is that energy's slope in the pressure, where 1 Å³ is 6.24 meV/GPa. It's the crystal's change of volume at a fixed number of sites. An atom's listed neighbours are only its nearest, and may leave out bonds that are over about a tenth longer. So these volumes and the series leave out the new site that a vacancy's atom may take elsewhere, which its formation volume and enthalpy would include. A charged defect's values depend on where its electrons go, and have the Fermi level tied to the valence band's top unless they name the conduction band. Where a strain splits either edge, dipoles and slopes take its mean, while the series takes the highest valence state and the lowest conduction one. Under biaxial strain the crystal is a film on the named plane with a free face, and under uniaxial stress a bar along the named direction with free sides, both by linear elasticity. Slopes are for the printed orientation under each equivalent plane or direction. The series takes at each sign the one that lowers the energy most, as if the defect could turn. Each charge is oriented and turned by itself, so the difference of two charges' printed slopes needn't be a level's. The values hold only for the printed form and its copies under the host's symmetry. Any form on an unlike site or along an unlike bond (basal instead of along c, or the reverse) wasn't strained, though it can lie close in energy and have slopes of the other sign.", "notes": ["By the search it can also take the charge -2 and +2, at which it wasn't strained."], "host_crystal": {"space_group": "P6_3mc", "a_b_c_Å": {"HSE06": [3.105, 3.105, 4.968], "DD-r²SCAN": [3.094, 3.094, 4.951], "r²SCAN": [3.107, 3.107, 4.979]}, "volume_per_atom_Å3": {"HSE06": 10.37, "DD-r²SCAN": 10.26, "r²SCAN": 10.41}, "bulk_modulus_GPa": {"HSE06": 212, "DD-r²SCAN": 220, "r²SCAN": 210}, "elastic_constants_in_HSE06_GPa": {"C11": 406, "C12": 140, "C13": 110, "C33": 381, "C44": 123, "C66": 133}, "band_gap_eV": {"HSE06": 5.62, "DD-r²SCAN": 6.79, "r²SCAN": 4.91}, "gap_under_pressure_meV_per_GPa": {"HSE06": 43.7, "DD-r²SCAN": 43.8, "r²SCAN": 42.1, "G₀W₀": 47.5}, "dipole_to_add_per_unit_charge_for_the_conduction_band_in_HSE06_eV": [12.2, 12.2, 4.4, 0.0, 0.0, 0.0]}, "states": [{"charge": 1, "net_spin_μB": 0, "structure_in_HSE06": {"point_group_within_0.1_Å": "m", "in_words": "One Li has 3 N at 1.91 to 1.95 Å, and lies 0.31 Å from a site of Al, which in the perfect crystal has 4 neighbours at a mean 1.89 Å. A site of N, which in the perfect crystal has 4 neighbours at a mean 1.89 Å, is empty, with 1 Li at 2.20 Å, 2 Al at 2.31 Å and 1 Al at 2.60 Å from its middle. The host's other largest moves are Al by 0.70 Å, Al by 0.42 Å and Al by 0.42 Å.", "nearest_atoms_Å": ["Li -0.91 0.52 0.35", "N -0.63 2.27 -0.38", "N -2.28 -0.59 -0.38", "N -0.63 0.36 2.26", "Al 0.88 -2.71 0.39", "Al 2.79 0.59 0.39", "Al 0.88 -0.51 -2.94"]}, "Bader_charges_and_volumes_in_HSE06": "Li +0.86 e and 3.2 Å³; the perfect host's Al +2.48 e and 3.7 Å³; the perfect host's N -2.48 e and 17.0 Å³", "elastic_dipole_eV": {"HSE06": [9.0, 9.8, 13.2, -0.4, 0.6, 0.7], "DD-r²SCAN": [9.1, 10.0, 13.3, -0.4, 0.7, 0.8], "r²SCAN": [8.8, 9.7, 13.2, -0.4, 0.7, 0.8]}, "relaxation_volume_Å3": {"HSE06": 8.2, "DD-r²SCAN": 8.0, "r²SCAN": 8.2}, "relaxation_volume_with_the_Fermi_level_at_the_conduction_band_Å3": {"HSE06": 15.2, "DD-r²SCAN": 15.0, "r²SCAN": 15.0}, "slopes_of_the_formation_energy": {"meV_per_%_of_biaxial_strain": {"(0 0 1)": {"HSE06": -111, "DD-r²SCAN": -117, "r²SCAN": -113}}, "meV_per_%_of_strain_under_uniaxial_stress": {"[1 0 0], [0 1 0]": {"HSE06": -34, "DD-r²SCAN": -36, "r²SCAN": -34}, "[1 1 0]": {"HSE06": -50, "DD-r²SCAN": -53, "r²SCAN": -52}}}}, {"charge": 0, "net_spin_μB": 1, "structure_in_HSE06": {"point_group_within_0.04_Å": "m", "in_words": "One Li has 3 N at 1.93 to 1.96 Å, and lies 0.23 Å from a site of Al, which in the perfect crystal has 4 neighbours at a mean 1.89 Å. A site of N, which in the perfect crystal has 4 neighbours at a mean 1.89 Å, is empty, with 2 Al at 2.04 Å, 1 Li at 2.12 Å and 1 Al at 2.21 Å from its middle. The host's other largest moves are Al by 0.32 Å. The largest moments, in μB, are 0.21 on Al, 0.21 on Al and 0.13 on Al.", "nearest_atoms_Å": ["Li -0.87 0.50 0.33", "N -0.68 2.30 -0.36", "N -2.33 -0.56 -0.36", "N -0.67 0.39 2.28", "Al 0.87 -2.44 0.31", "Al 2.54 0.47 0.31", "Al 0.86 -0.49 -2.54"]}, "Bader_charges_and_volumes_in_HSE06": "Li +0.86 e and 3.1 Å³", "elastic_dipole_eV": {"HSE06": [6.6, 6.2, 3.9, -0.1, 0.1, -0.3], "DD-r²SCAN": [6.8, 6.4, 3.9, -0.1, 0.1, -0.3], "r²SCAN": [6.4, 6.1, 3.8, -0.1, 0.2, -0.2]}, "relaxation_volume_Å3": {"HSE06": 4.1, "DD-r²SCAN": 4.1, "r²SCAN": 4.1}, "slopes_of_the_formation_energy": {"meV_per_%_of_biaxial_strain": {"(0 0 1)": {"HSE06": -106, "DD-r²SCAN": -110, "r²SCAN": -104}}, "meV_per_%_of_strain_under_uniaxial_stress": {"[1 0 0], [0 1 0]": {"HSE06": -40, "DD-r²SCAN": -41, "r²SCAN": -39}, "[1 1 0]": {"HSE06": -33, "DD-r²SCAN": -35, "r²SCAN": -34}}}}, {"charge": -1, "net_spin_μB": 0, "structure_in_HSE06": {"point_group_within_0.1_Å": "m", "in_words": "One Li has 3 N at 1.96 to 1.99 Å, and lies 0.16 Å from a site of Al, which in the perfect crystal has 4 neighbours at a mean 1.89 Å. A site of N, which in the perfect crystal has 4 neighbours at a mean 1.89 Å, is empty, with 3 Al at 1.85 to 1.89 Å and 1 Li at 2.04 Å from its middle.", "nearest_atoms_Å": ["Li -0.84 0.48 0.32", "Al 0.85 -2.25 0.25", "Al 2.37 0.38 0.25", "Al 0.84 -0.49 -2.21", "N -0.71 2.32 -0.35", "N -2.36 -0.54 -0.35", "N -0.71 0.41 2.30"]}, "elastic_dipole_eV": {"HSE06": [5.9, 4.6, -6.5, 0.5, -0.8, -1.1], "DD-r²SCAN": [6.3, 4.9, -6.6, 0.5, -0.9, -1.2], "r²SCAN": [5.9, 4.6, -6.7, 0.5, -0.8, -1.1]}, "relaxation_volume_Å3": {"HSE06": 0.6, "DD-r²SCAN": 0.7, "r²SCAN": 0.6}, "relaxation_volume_with_the_Fermi_level_at_the_conduction_band_Å3": {"HSE06": -6.4, "DD-r²SCAN": -6.3, "r²SCAN": -6.1}, "slopes_of_the_formation_energy": {"meV_per_%_of_biaxial_strain": {"(0 0 1)": {"HSE06": -143, "DD-r²SCAN": -149, "r²SCAN": -142}}, "meV_per_%_of_strain_under_uniaxial_stress": {"[1 0 0], [0 1 0]": {"HSE06": -59, "DD-r²SCAN": -62, "r²SCAN": -59}, "[1 1 0]": {"HSE06": -34, "DD-r²SCAN": -36, "r²SCAN": -34}}}}], "levels": [{"transition": "(+1/0)", "above_the_valence_band_eV": {"HSE06": 1.88, "DD-r²SCAN": 2.28, "r²SCAN": 1.24}, "growth_of_its_distance_from_the_valence_band_meV_per_GPa": {"HSE06": -25, "DD-r²SCAN": -24, "r²SCAN": -26}, "growth_of_its_distance_from_the_conduction_band_meV_per_GPa": {"HSE06": 69, "DD-r²SCAN": 68, "r²SCAN": 68}}, {"transition": "(0/-1)", "above_the_valence_band_eV": {"HSE06": 2.02, "DD-r²SCAN": 2.58, "r²SCAN": 1.53}, "growth_of_its_distance_from_the_valence_band_meV_per_GPa": {"HSE06": -22, "DD-r²SCAN": -21, "r²SCAN": -22}, "growth_of_its_distance_from_the_conduction_band_meV_per_GPa": {"HSE06": 65, "DD-r²SCAN": 65, "r²SCAN": 64}}], "agreement_of_the_methods": "Each of the defect's volumes and slopes has 3 methods. Of the 18 that aren't close to zero, they agree on every sign, and their range is a median 5% of the largest size. They agree on the order of the charges' volumes.", "series_in_HSE06": {"hydrostatic_pressure": {"volume_change_%": [-1.5, 0.0, 1.5], "pressure_GPa": [3.27, 0.0, -3.08], "band_gap_eV": [5.761, 5.623, 5.485], "charge_+1": {"change_in_formation_energy_meV": [158, 0, -167], "the_same_at_the_conduction_band_meV": [296, 0, -305], "mean_distance_from_Li_to_its_3_nearest_N_Å": [1.907, 1.923, 1.939], "mean_distance_from_an_empty_site_of_N_to_its_neighbours_Å": [2.329, 2.353, 2.376]}, "charge_0": {"change_in_formation_energy_meV": [75, 0, -89], "mean_distance_from_Li_to_its_3_nearest_N_Å": [1.927, 1.944, 1.961], "mean_distance_from_an_empty_site_of_N_to_its_neighbours_Å": [2.077, 2.101, 2.125]}, "charge_-1": {"change_in_formation_energy_meV": [4, 0, -20], "mean_distance_from_Li_to_its_3_nearest_N_Å": [1.95, 1.966, 1.983], "mean_distance_from_an_empty_site_of_N_to_its_neighbours_Å": [1.887, 1.908, 1.928]}, "(+1/0)_above_the_valence_band_eV": [1.793, 1.876, 1.954], "(0/-1)_above_the_valence_band_eV": [1.949, 2.02, 2.089]}, "biaxial_strain_on_(0 0 1)": {"strain_%": [-2.0, -1.0, 0.0, 1.0, 2.0], "stress_GPa": [-10.51, -5.05, 0.0, 4.65, 8.92], "volume_change_per_unit_strain": 1.42, "band_gap_eV": [6.014, 5.84, 5.623, 5.405, 5.189], "rise_of_the_valence_top_beyond_its_mean_slope_meV": [28, -2, 0, -4, -15], "charge_+1": {"change_in_formation_energy_meV": [178, 91, 0, -131, -300], "the_same_at_the_conduction_band_meV": [569, 309, 0, -349, -733], "mean_distance_from_Li_to_its_3_nearest_N_Å": [1.894, 1.908, 1.923, 1.938, 1.953], "mean_distance_from_an_empty_site_of_N_to_its_neighbours_Å": [2.305, 2.329, 2.353, 2.375, 2.397]}, "charge_0": {"change_in_formation_energy_meV": [140, 88, 0, -122, -276], "mean_distance_from_Li_to_its_3_nearest_N_Å": [1.915, 1.929, 1.944, 1.96, 1.976], "mean_distance_from_an_empty_site_of_N_to_its_neighbours_Å": [2.051, 2.076, 2.101, 2.126, 2.154]}, "charge_-1": {"change_in_formation_energy_meV": [196, 130, 0, -153, -326], "mean_distance_from_Li_to_its_3_nearest_N_Å": [1.937, 1.951, 1.966, 1.981, 1.996], "mean_distance_from_an_empty_site_of_N_to_its_neighbours_Å": [1.867, 1.887, 1.908, 1.929, 1.95]}, "(+1/0)_above_the_valence_band_eV": [1.838, 1.873, 1.876, 1.885, 1.9], "(0/-1)_above_the_valence_band_eV": [2.076, 2.062, 2.02, 1.989, 1.969]}, "uniaxial_stress_along_[1 0 0]_unless_another_is_named": {"strain_%": [-1.0, 0.0, 1.0], "stress_GPa": [-3.53, 0.0, 3.35], "volume_change_per_unit_strain": 0.51, "band_gap_eV": [5.698, 5.623, 5.544], "charge_+1": {"direction": ["[1 0 0]", null, "[1 1 0]"], "change_in_formation_energy_meV": [26, 0, -58], "the_same_at_the_conduction_band_meV": [102, 0, -137], "mean_distance_from_Li_to_its_3_nearest_N_Å": [1.919, 1.923, 1.931], "mean_distance_from_an_empty_site_of_N_to_its_neighbours_Å": [2.344, 2.353, 2.36]}, "charge_0": {"direction": ["[1 1 0]", null, "[1 0 0]"], "change_in_formation_energy_meV": [26, 0, -45], "mean_distance_from_Li_to_its_3_nearest_N_Å": [1.936, 1.944, 1.948], "mean_distance_from_an_empty_site_of_N_to_its_neighbours_Å": [2.094, 2.101, 2.111]}, "charge_-1": {"direction": ["[1 1 0]", null, "[1 0 0]"], "change_in_formation_energy_meV": [28, 0, -63], "mean_distance_from_Li_to_its_3_nearest_N_Å": [1.956, 1.966, 1.969], "mean_distance_from_an_empty_site_of_N_to_its_neighbours_Å": [1.902, 1.908, 1.916]}, "(+1/0)_above_the_valence_band_eV": [1.876, 1.876, 1.889], "(0/-1)_above_the_valence_band_eV": [2.022, 2.02, 2.002]}}, "run_times": ["HSE06 relaxation and search for lower states of the perfect supercell, in the DFT code (300 atoms): 30 s on one H100.", "HSE06 relaxation and search for lower states, in the DFT code, 3 runs (299 atoms): 36 to 44 s each on one H200.", "HSE06 relaxations and searches for lower states under strain of the perfect supercell, in the DFT code, 4 runs (300 atoms): 50 to 97 s each on one H200.", "HSE06 relaxations and searches for lower states under strain, in the DFT code, 3 runs (299 atoms): 168 to 220 s each on one H200.", "DD-r²SCAN relaxation and search for lower states of the perfect supercell, in the DFT code (300 atoms): 43 s on one H200.", "DD-r²SCAN relaxation and search for lower states, in the DFT code, 3 runs (299 atoms): 42 to 46 s each on one H200.", "r²SCAN relaxation and search for lower states of the perfect supercell, in the DFT code (300 atoms): 66 s on 16 vCPUs (AMD EPYC).", "r²SCAN relaxation and search for lower states, in the DFT code, 3 runs (299 atoms): 75 to 237 s each on 16 vCPUs (AMD EPYC, Intel Xeon)."]}